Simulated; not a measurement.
{"formula": "Ba2NpS6", "space_group": "P4_2/nmc", "property": "effective masses", "method": {"name": "r²SCAN+rVV10 without spin–orbit coupling or phonons, as the bare bands' conductivity masses, averaged over each edge's carriers at 300 K", "program": "The DFT code and BoltzTraP2 26.3.1", "known_error": "We have no test on magnets or on bands as narrow as its electrons', whose masses depend strongly on the functional, and whose real carriers often hop as small polarons."}, "notes": ["A carrier's mass is the harmonic mean over directions.", "The distance to the next band is the least at one k-point, among the states within 0.1 eV of the edge.", "The masses are averaged over magnetic domains.", "A density-of-states mass is that of one band with both spins which would hold as many carriers.", "The moments are held in their order, which a real crystal may have lost at 300 K. Another order, even of nearly the same energy, can halve or double a heavy mass.", "Values are capped at 50 mₑ. A heavier mass is only rough, and the interpolation's noise can make it far too light.", "In reality an actinide's 5f bands are much changed by spin–orbit coupling and by correlation, which are left out, so the figures for any edge that is made of them are only a rough guide.", "Coordinates of k are in the reciprocal axes of the conventional cell.", "The remaining notes are on the crystal's structure and ground state.", "A partly filled 5f shell has several states in r²SCAN, and a calculation can end in one that is up to 0.1 eV per atom above the lowest, with another gap and another ranking of the magnetic orders.", "The ground state's moments on neptunium are the spins alone, without the orbital moments that spin–orbit coupling brings. The real moments on neptunium, and their order, may be quite different, or they may vanish.", "r²SCAN puts the filled 5f levels of neptunium too high and the empty ones too low, so the real gap may be much wider than r²SCAN's.", "r²SCAN+rVV10 can choose the wrong magnetic order, or give one to a crystal that really has none."], "caution": "Some of these results are doubtful; see the notes after them.", "structure": {"origin_choice": 2, "cell": {"a": 5.427, "c": 15.737}, "sites": [["Ba", "4c", 0.75, 0.25, 0.116], ["Np", "2a", 0.75, 0.25, 0.75], ["S", "4d", 0.25, 0.25, 0.2275], ["S", "8g", 0.25, 0.559, 0.4163]], "relaxed_in": "r²SCAN+rVV10", "starting_structure": "a guess, made by putting other elements into another crystal's structure, and relaxing or resizing it with learned potentials"}, "values": {"electron_mass_mₑ": 3.4, "electron_masses_by_direction_mₑ": {"in the ab plane": 2.3, "along c": "over 50"}, "electron_density_of_states_mass_mₑ": 3.6, "effective_density_of_conduction_states_at_300_K_per_cm3": 1.7e+20, "conduction_bottom_at": "M", "distance_to_the_next_conduction_band_of_its_spin_eV": 0.0, "distance_to_the_conduction_bottom_of_the_other_spin_eV": 0.57, "hole_mass_mₑ": 1.8, "hole_masses_by_direction_mₑ": {"in the ab plane": 1.4, "along c": 6.8}, "hole_density_of_states_mass_mₑ": 1.4, "effective_density_of_valence_states_at_300_K_per_cm3": 4.2e+19, "valence_top_at": "Γ", "distance_to_the_next_valence_band_of_its_spin_eV": 0.0, "distance_to_the_valence_top_of_the_other_spin_eV": 0.26}, "ground_state": {"method": "r²SCAN+rVV10", "program": "dft", "energy_above_hull_meV_per_atom": 0, "magnetic_order": "ferromagnetic", "kind_of_order_is_decided_in_this_method": false}, "notes_on_the_results": {"notes": ["Electrons, whose edge lies at M: 2.26 mₑ in the ab plane and 350 along c, with a harmonic mean of 3.38. Their density-of-states mass, that of one band with both spins which would hold as many carriers as all their valleys do, is 3.65 mₑ. At the edge's own wavevector, the next band of its spin lies 0.01 eV higher. Among the states within 0.1 eV of the edge, that vertical distance falls to zero. The other spin's edge lies about 0.57 eV higher.", "HSE06 puts the valence top near k = (0.36, 0, 0), so the holes' masses may differ from these.", "The gap of these bands, 0.77 eV, is well under HSE06's, 2.04, so their edges may be other states than the real ones, or have other shapes.", "The remaining notes are on the crystal's structure and ground state.", "The magnetic order is undecided, since the lowest states are too close to rank with confidence."]}, "run_times": {"this_property": ["r²SCAN+rVV10 single point with band energies, 6 runs (18 atoms, 100 k-points, spin-polarised): from 30 s (bands at 1 k-point) to 3.3 min (bands at 249 k-points) on 16 vCPUs, summing to 12 min.", "BoltzTraP2, band interpolation and Boltzmann transport (18 atoms, 14 bands, 426 irreducible k-points): 5 s on 4 vCPUs (AMD EPYC).", "Together these used 3.2 vCPU-hours."]}}